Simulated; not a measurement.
{"series": "Selective deposition: each precursor on a layer of PhSH [benzenethiol] on amorphous Al₂O₃ with 7.2 OH per nm²", "what_changes": "the precursor", "about": "These values are gathered from the members' own records, and the series may have further members that aren't given here. A pair of members is compared in the methods that have both. The methods disagree on it if two put it in opposite orders, each by more than any stated margin, and it's otherwise too close to tell if one is within that margin. Signs are counted likewise. A percentage is null where the mean size is within the margin. Agreement between methods doesn't show that they're right.", "quantities": [{"quantity": "the whole precursor's adsorption energy on the full layer, in eV", "methods_and_checks": ["Plane-wave PAW DFT on slabs in the DFT code. Learned potentials proposed the structures, r²SCAN+rVV10 converged them, and any other method is a single point on those. Energies have no zero-point terms. Each member has the fastest of its searched reactions, by transition-state theory at 250 °C and 10 Pa, so the sort can change along the series. A product can fall back until its by-product leaves, or until a further step uses it up, which is assumed to take a second. An H atom that splits off an arriving molecule on a metal is assumed not to return. The layer is one packing in a small periodic cell, on an ideal slab, and a missing molecule repeats in every cell. A real layer has a range of gaps, and boundaries and dirt, and can spread aside to make room. A co-reactant can also change it, as by hydrolysing a silane's remaining ligands. So these numbers don't say whether a real film grows. No barrier in a layer has been checked against a measurement. Forty cases on layers were searched again, from another seed and with twice the effort. In r²SCAN+rVV10, 76 bound states moved by 0.06 eV on average (5% of the binding), and three were lower by 0.2 to 0.9 eV. 126 reactions' tops moved by 0.15 eV (13% of their mean distance from the gas's level): 12 were lower by 0.2 to 1.3 eV, and 14 higher by 0.2 to 1.0. So the fastest rate at 250 °C moved over a hundredfold on 17 of 75 faces. Both searches share their potentials and their rules for sites, and can miss the same path. These are calculated steps on ideal slabs, and no forecast of whether or where a film grows, even where the methods agree. A rule that we built on such steps called 22 of 50 published cases of selective deposition rightly (44%), where always saying “no selectivity” gets 25."], "members": [{"member": "Mo(CO)₆ [hexacarbonylmolybdenum]", "r²SCAN+rVV10": -0.87, "rev-vdW-DF2": -0.75, "optB88-vdW": -1.08, "HSE06-D3(BJ)": -0.96, "ωB97M-V": -0.91}, {"member": "MoCl₅ [molybdenum pentachloride]", "r²SCAN+rVV10": -1.68, "rev-vdW-DF2": -1.49, "optB88-vdW": -1.79, "HSE06-D3(BJ)": -1.84}]}, {"quantity": "the energy of the fastest reaction's top on the full layer, from the reactants, in eV"}, {"quantity": "the whole precursor's adsorption energy on the layer with one molecule missing, in eV", "methods_and_checks": ["Plane-wave PAW DFT on slabs in the DFT code. Learned potentials proposed the structures, r²SCAN+rVV10 converged them, and any other method is a single point on those. Energies have no zero-point terms. Each member has the fastest of its searched reactions, by transition-state theory at 250 °C and 10 Pa, so the sort can change along the series. A product can fall back until its by-product leaves, or until a further step uses it up, which is assumed to take a second. An H atom that splits off an arriving molecule on a metal is assumed not to return. The layer is one packing in a small periodic cell, on an ideal slab, and a missing molecule repeats in every cell. A real layer has a range of gaps, and boundaries and dirt, and can spread aside to make room. A co-reactant can also change it, as by hydrolysing a silane's remaining ligands. So these numbers don't say whether a real film grows. No barrier in a layer has been checked against a measurement. Forty cases on layers were searched again, from another seed and with twice the effort. In r²SCAN+rVV10, 76 bound states moved by 0.06 eV on average (5% of the binding), and three were lower by 0.2 to 0.9 eV. 126 reactions' tops moved by 0.15 eV (13% of their mean distance from the gas's level): 12 were lower by 0.2 to 1.3 eV, and 14 higher by 0.2 to 1.0. So the fastest rate at 250 °C moved over a hundredfold on 17 of 75 faces. Both searches share their potentials and their rules for sites, and can miss the same path. These are calculated steps on ideal slabs, and no forecast of whether or where a film grows, even where the methods agree. A rule that we built on such steps called 22 of 50 published cases of selective deposition rightly (44%), where always saying “no selectivity” gets 25."], "members": [{"member": "Mo(CO)₆ [hexacarbonylmolybdenum]", "note": "The full layer's own pose binds less well without the missing molecule.", "r²SCAN+rVV10": -0.71, "rev-vdW-DF2": -0.56, "optB88-vdW": -0.82, "HSE06-D3(BJ)": -0.73, "ωB97M-V": -0.72}, {"member": "MoCl₅ [molybdenum pentachloride]", "r²SCAN+rVV10": -1.69, "rev-vdW-DF2": -1.55, "optB88-vdW": -1.83, "HSE06-D3(BJ)": -1.86}]}, {"quantity": "the energy of the fastest reaction's top on the layer with one molecule missing, from the reactants, in eV"}]}